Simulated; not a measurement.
{"material": "P4₂/mnm TiO₂(110) on 4H SiC(10-10)", "family": "junctions of semiconductors and insulators", "design": {"substrate": "SiC 4H", "film": "TiO2", "fit": 1}, "method": "One abrupt interface between two stoichiometric slabs in vacuum, at 0 K, with the film strained to the substrate. Indices are on the axes of each space group's standard setting. Each crystal was relaxed beforehand in r²SCAN+rVV10 in VASP. The learned potential PET-MAD ranked its faces and endings, and with D3 chose the arrangement, and but for magnetic metals and some other magnets set the film's thinning and inner displacements and each slab's far face, which DFT holds as they are. r²SCAN+rVV10 in our DFT code (PAW, 480 eV, dipole correction) relaxed up to 6 Å on each side of the interface, and the same atoms of each slab alone, for up to three pairs of endings. The values are those of the pair with the highest work of separation less the cost of its two cuts, which is the potential's less what the bare slabs gain in DFT. Band edges are those of the unstrained bulk crystals in HSE06, plus any spin–orbit shift from r²SCAN in VASP, lined up by the atoms' potentials in each slab's middle, and followed to the interface along any field there.", "check_against_measurements": {"summary": "The valence offsets were compared with published measurements on 103 pairs, whatever face was measured, and the conduction offsets on 40, many of them derived from measured gaps. They were 0.91 and 0.93 eV off (root mean square). Half of the valence offsets were within 0.38 eV, but 19 missed by over 1 eV, and the worst by 3.9 eV. Sorted afterwards, those with a face that is said to be made neutral by a partly filled plane, or with a warning of a field, did no better than predicting no change, and those with a gap of over 6 eV were about 1.2 eV off. The work and the dipole are unchecked. About a fifth of the library was added after this comparison: most of its magnets, ordered alloys and semimetals, every crystal of over 24 atoms, and those with Pr, Nd or a noble gas.", "properties": {"valence offset": {"bar": "missed, with a mean error in a change of 0.92 eV, against a bar of 0.35 and 1.76 for predicting no change", "least_change_taken_as_resolved": "0.95 eV"}, "conduction offset": {"bar": "missed, with a mean error in a change of 0.70 eV, against a bar of 0.35 and 1.42 for predicting no change", "least_change_taken_as_resolved": "0.95 eV"}}}, "warnings": ["Nothing tests how far the two crystals would react in time, or whether this interface could be grown. Other faces, endings or oxygen contents can give very different values."], "caution": "Some of these results are doubtful; see the notes after them.", "substrate": {"formula": "SiC", "space_group": "P6_3mc (4H)", "lattice_lengths_A": [3.074, 3.074, 10.063], "face": "(10-10)", "cells_in_the_ending": 1, "outer_planes_before_relaxing": "SiC, Si₂C₂ at 0.9 Å, SiC at 1.8 Å, SiC at 2.7 Å", "on_the_relaxed_bare_face": "each element's outermost atom lies at a depth of 0.0 Å for C and 0.1 Å for Si", "hse06_gap_eV": 3.14, "r2scan_rvv10_gap_without_spin_orbit_coupling_eV": 2.57, "spin_orbit_coupling_included": false, "bare_ionisation_energy_eV": 6.39, "bare_electron_affinity_eV": 3.25}, "film": {"formula": "TiO2", "space_group": "P4_2/mnm", "lattice_lengths_A": [4.587, 4.587, 2.957], "face": "(110)", "cells_in_the_ending": 1, "outer_planes_before_relaxing": "O, Ti₂O₂ at 1.3 Å, O at 2.5 Å", "on_the_relaxed_bare_face": "each element's outermost atom lies at a depth of 0.0 Å for O and 1.0 Å for Ti", "note": "The lattice lengths are the unstrained crystal's, and the bare levels the strained film's.", "hse06_gap_eV": 3.37, "r2scan_rvv10_gap_without_spin_orbit_coupling_eV": 2.21, "spin_orbit_coupling_included": false, "bare_ionisation_energy_eV": 8.01, "bare_electron_affinity_eV": 4.64}, "fit": "3 cells of TiO₂(110) on 2 of SiC(10-10), with [001] along [1-210], in 61.9 Å² and 220 atoms; the film is strained by +3.9% and +3.4% in the plane and −1.3% along its normal", "values": {"valence_offset_eV": -1.33, "conduction_offset_eV": -1.1, "work_of_separation_J_per_m2": 1.86, "shortest_distance_across_A": 1.48, "interface_dipole_eV": 0.29, "alignment": "staggered (type II), with the lower conduction edge in TiO₂ and the higher valence edge in SiC"}, "standard_errors": {}, "definitions": {"valence_offset_eV": "The film's valence edge less the substrate's.", "conduction_offset_eV": "The film's conduction edge less the substrate's.", "work_of_separation_J_per_m2": "The energy to part the interface into two relaxed slabs, with the film still strained.", "shortest_distance_across_A": "The shortest distance between an atom of the substrate and one of the film.", "interface_dipole_eV": "How far joining raises the film's levels against the substrate's, from where a common vacuum level puts them."}, "search": ["the learned potential PET-MAD, with D3's dispersion, relaxed 32 placings, and has a work of separation of 2.18 J/m² for this one", "SiC ends, before relaxing and in one cell of its face, in SiC, Si₂C₂ at 0.9 Å, SiC at 1.8 Å, SiC at 2.7 Å", "TiO₂ ends, before relaxing and in one cell of its face, in O, Ti₂O₂ at 1.3 Å, O at 2.5 Å"], "other_endings": [], "bonding": "shortest distance across 1.48 Å (O–C, the film's atom first); contacts within 1.17 times their covalent radii and 0.7 Å of both atoms' shortest: O–C 1.6 per nm² at 1.48 Å, O–Si 4.8 per nm² at 1.65–1.69 Å, Ti–C 6.5 per nm² at 2.13–2.53 Å, Ti–Si 3.2 per nm² at 2.91–2.96 Å", "structure": {"cell_A": [[3.074, 0.0, 0.0], [0.0, 20.126, 0.0], [0.0, 0.0, 50.4]], "symbols": "Si C Si Si C C Si C Si C Si Si C C Si C Si C Si Si C C Si C Si C Si Si C C Si C Si C Si Si C C Si C Si C Si Si C C Si C Si C Si Si C C Si C Si C Si Si C C Si C Si C Si Si C C Si C Si C Si Si C C Si C Si C Si Si C C Si C Si C Si Si C C Si C Si C Si Si C C Si C Si C Si Si C C Si C O Ti Ti O O O O Ti Ti O O O O Ti Ti O O O O Ti Ti O O O O Ti Ti O O O O Ti Ti O O O O Ti Ti O O O O Ti Ti O O O O Ti Ti O O O O Ti Ti O O O O Ti Ti O O O O Ti Ti O O O O Ti Ti O O O O Ti Ti O O O O Ti Ti O O O O Ti Ti O O O O Ti Ti O O O O Ti Ti O O O", "substrate_atoms": 112, "positions_from_the_learned_potential_A": [[1.54, 2.4, 6.93], [1.54, 0.69, 6.87], [3.07, 20.05, 7.48], [3.07, 5.07, 7.78], [3.07, 8.19, 7.71], [3.07, 3.26, 7.49], [1.54, 7.62, 8.45], [1.54, 5.69, 8.52], [0.0, 2.47, 9.43], [3.07, 0.63, 9.39], [1.54, 0.0, 10.26], [1.54, 5.05, 10.32], [1.54, 8.18, 10.3], [1.54, 3.17, 10.25], [3.07, 7.58, 11.16], [3.07, 5.66, 11.17], [1.54, 2.52, 12.06], [1.54, 0.62, 12.06], [3.07, 0.0, 12.95], [3.07, 5.03, 12.95], [3.07, 8.18, 12.95], [3.07, 3.15, 12.95], [1.54, 7.55, 13.83], [1.54, 5.66, 13.83], [0.0, 2.52, 14.72], [0.0, 0.62, 14.72], [1.54, 0.0, 15.61], [1.54, 5.03, 15.61], [1.54, 8.18, 15.61], [1.54, 3.15, 15.61], [3.07, 7.55, 16.49], [3.07, 5.66, 16.49], [1.54, 2.52, 17.38], [1.54, 0.62, 17.38], [3.07, 0.0, 18.27], [3.07, 5.03, 18.27], [3.07, 8.18, 18.27], [3.07, 3.15, 18.27], [1.54, 7.55, 19.16], [1.54, 5.66, 19.16], [0.0, 2.54, 20.11], [0.0, 0.64, 20.06], [1.54, 0.05, 20.96], [1.54, 5.02, 20.98], [1.54, 8.2, 20.87], [1.54, 3.14, 21.02], [3.07, 7.52, 21.69], [0.0, 5.66, 21.85], [1.54, 2.62, 22.95], [1.54, 0.67, 22.78], [0.01, 20.08, 23.55], [3.07, 5.11, 23.75], [3.07, 8.26, 23.35], [0.0, 3.23, 23.82], [1.53, 7.7, 24.19], [1.54, 5.92, 24.52], [1.54, 12.46, 6.93], [1.54, 10.76, 6.87], [3.07, 9.98, 7.48], [3.07, 15.13, 7.78], [3.07, 18.26, 7.71], [3.07, 13.32, 7.49], [1.54, 17.68, 8.45], [1.54, 15.75, 8.52], [0.0, 12.53, 9.43], [3.07, 10.69, 9.39], [1.54, 10.06, 10.26], [1.54, 15.11, 10.32], [1.54, 18.24, 10.3], [1.54, 13.23, 10.25], [3.07, 17.64, 11.16], [3.07, 15.73, 11.17], [1.54, 12.58, 12.06], [1.54, 10.69, 12.06], [3.07, 10.06, 12.95], [3.07, 15.1, 12.95], [3.07, 18.24, 12.95], [3.07, 13.21, 12.95], [1.54, 17.61, 13.83], [1.54, 15.72, 13.83], [0.0, 12.58, 14.72], [0.0, 10.69, 14.72], [1.54, 10.06, 15.61], [1.54, 15.1, 15.61], [1.54, 18.24, 15.61], [1.54, 13.21, 15.61], [3.07, 17.61, 16.49], [3.07, 15.72, 16.49], [1.54, 12.58, 17.38], [1.54, 10.69, 17.38], [3.07, 10.06, 18.27], [3.07, 15.1, 18.27], [3.07, 18.24, 18.27], [3.07, 13.21, 18.27], [1.54, 17.61, 19.16], [1.54, 15.72, 19.16], [0.0, 12.59, 20.05], [0.0, 10.7, 20.04], [1.54, 10.07, 20.9], [1.54, 15.1, 20.92], [1.54, 18.26, 20.91], [1.54, 13.22, 20.95], [0.0, 17.6, 21.75], [0.0, 15.71, 21.78], [1.54, 12.62, 22.73], [1.54, 10.76, 22.68], [3.07, 10.09, 23.46], [0.0, 15.14, 23.57], [0.01, 18.22, 23.49], [3.07, 13.26, 23.63], [1.54, 17.59, 24.34], [1.54, 15.78, 24.41], [0.04, 16.17, 43.53], [3.07, 12.84, 42.18], [1.62, 16.23, 42.52], [1.56, 14.01, 42.48], [1.57, 11.53, 42.45], [3.05, 16.15, 41.06], [3.07, 12.86, 40.39], [3.04, 16.37, 39.23], [1.53, 13.07, 39.04], [1.52, 10.78, 39.16], [1.53, 14.84, 39.12], [3.06, 12.83, 37.91], [3.06, 16.19, 37.18], [3.06, 12.83, 35.95], [1.53, 16.19, 35.95], [1.53, 14.13, 35.95], [1.53, 11.54, 35.95], [3.06, 16.18, 34.71], [3.06, 12.83, 33.98], [3.06, 16.19, 32.75], [1.53, 12.83, 32.75], [1.53, 10.77, 32.75], [1.53, 14.89, 32.74], [3.06, 12.83, 31.51], [3.06, 16.19, 30.78], [2.96, 12.97, 29.61], [1.52, 16.45, 29.58], [1.5, 14.1, 29.54], [1.56, 11.51, 29.57], [3.04, 16.39, 28.23], [3.05, 12.78, 27.6], [3.02, 15.83, 26.42], [1.51, 12.66, 26.47], [1.53, 10.86, 26.48], [1.5, 14.79, 26.78], [3.07, 12.92, 25.07], [0.04, 9.46, 43.53], [3.07, 6.13, 42.18], [1.62, 9.53, 42.52], [1.56, 7.3, 42.48], [1.57, 4.83, 42.45], [3.05, 9.44, 41.06], [3.07, 6.15, 40.39], [3.04, 9.66, 39.23], [1.53, 6.36, 39.04], [1.52, 4.07, 39.16], [1.53, 8.13, 39.12], [3.06, 6.12, 37.91], [3.06, 9.48, 37.18], [3.06, 6.12, 35.95], [1.53, 9.48, 35.95], [1.53, 7.42, 35.95], [1.53, 4.83, 35.95], [3.06, 9.48, 34.71], [3.06, 6.12, 33.98], [3.06, 9.48, 32.75], [1.53, 6.12, 32.75], [1.53, 4.06, 32.75], [1.53, 8.18, 32.74], [3.06, 6.12, 31.51], [3.06, 9.48, 30.78], [3.04, 6.2, 29.6], [1.54, 9.68, 29.6], [1.53, 7.34, 29.4], [1.54, 4.79, 29.72], [3.07, 9.5, 28.3], [3.07, 5.58, 27.77], [3.07, 9.44, 26.43], [1.54, 6.09, 26.66], [1.54, 4.1, 26.33], [1.53, 8.9, 25.37], [3.07, 7.43, 26.45], [0.04, 2.75, 43.53], [3.07, 19.55, 42.18], [1.62, 2.82, 42.52], [1.56, 0.6, 42.48], [1.57, 18.24, 42.45], [3.05, 2.73, 41.06], [3.07, 19.57, 40.39], [3.04, 2.95, 39.23], [1.53, 19.78, 39.04], [1.52, 17.48, 39.16], [1.53, 1.43, 39.12], [3.06, 19.54, 37.91], [3.06, 2.77, 37.18], [3.06, 19.54, 35.95], [1.53, 2.77, 35.95], [1.53, 0.71, 35.95], [1.53, 18.24, 35.95], [3.06, 2.77, 34.71], [3.06, 19.54, 33.98], [3.06, 2.77, 32.75], [1.53, 19.54, 32.75], [1.53, 17.48, 32.75], [1.53, 1.47, 32.74], [3.06, 19.54, 31.51], [3.06, 2.77, 30.78], [0.06, 19.73, 29.63], [1.53, 2.99, 29.59], [1.55, 0.69, 29.56], [1.5, 18.26, 29.58], [3.07, 2.83, 28.29], [0.01, 19.64, 27.63], [3.06, 2.93, 26.35], [1.55, 19.9, 26.52], [1.56, 17.89, 25.98], [1.54, 1.64, 26.37], [0.01, 20.12, 25.2]], "relaxed_positions_A": [[1.54, 2.4, 6.93], [1.54, 0.69, 6.87], [3.07, 20.05, 7.48], [3.07, 5.07, 7.78], [3.07, 8.19, 7.71], [3.07, 3.26, 7.49], [1.54, 7.62, 8.45], [1.54, 5.69, 8.52], [0.0, 2.47, 9.43], [3.07, 0.63, 9.39], [1.54, 0.0, 10.26], [1.54, 5.05, 10.32], [1.54, 8.18, 10.3], [1.54, 3.17, 10.25], [3.07, 7.58, 11.16], [3.07, 5.66, 11.17], [1.54, 2.52, 12.06], [1.54, 0.62, 12.06], [3.07, 0.0, 12.95], [3.07, 5.03, 12.95], [3.07, 8.18, 12.95], [3.07, 3.15, 12.95], [1.54, 7.55, 13.83], [1.54, 5.66, 13.83], [0.0, 2.52, 14.72], [0.0, 0.62, 14.72], [1.54, 0.0, 15.61], [1.54, 5.03, 15.61], [1.54, 8.18, 15.61], [1.54, 3.15, 15.61], [3.07, 7.55, 16.49], [3.07, 5.66, 16.49], [1.54, 2.52, 17.38], [1.54, 0.62, 17.38], [3.07, 0.0, 18.27], [3.07, 5.03, 18.27], [3.07, 8.18, 18.27], [3.07, 3.15, 18.27], [1.54, 7.55, 19.16], [1.54, 5.66, 19.16], [-0.0, 2.53, 20.11], [0.0, 0.63, 20.06], [1.54, 0.04, 20.96], [1.54, 5.01, 20.97], [1.54, 8.19, 20.87], [1.54, 3.14, 21.03], [3.07, 7.52, 21.69], [-0.0, 5.65, 21.85], [1.54, 2.6, 22.94], [1.54, 0.66, 22.78], [0.0, 20.08, 23.55], [3.07, 5.1, 23.74], [3.07, 8.23, 23.36], [0.0, 3.22, 23.84], [1.53, 7.67, 24.19], [1.54, 5.89, 24.53], [1.54, 12.46, 6.93], [1.54, 10.76, 6.87], [3.07, 9.98, 7.48], [3.07, 15.13, 7.78], [3.07, 18.26, 7.71], [3.07, 13.32, 7.49], [1.54, 17.68, 8.45], [1.54, 15.75, 8.52], [0.0, 12.53, 9.43], [3.07, 10.69, 9.39], [1.54, 10.06, 10.26], [1.54, 15.11, 10.32], [1.54, 18.24, 10.3], [1.54, 13.23, 10.25], [3.07, 17.64, 11.16], [3.07, 15.73, 11.17], [1.54, 12.58, 12.06], [1.54, 10.69, 12.06], [3.07, 10.06, 12.95], [3.07, 15.1, 12.95], [3.07, 18.24, 12.95], [3.07, 13.21, 12.95], [1.54, 17.61, 13.83], [1.54, 15.72, 13.83], [0.0, 12.58, 14.72], [0.0, 10.69, 14.72], [1.54, 10.06, 15.61], [1.54, 15.1, 15.61], [1.54, 18.24, 15.61], [1.54, 13.21, 15.61], [3.07, 17.61, 16.49], [3.07, 15.72, 16.49], [1.54, 12.58, 17.38], [1.54, 10.69, 17.38], [3.07, 10.06, 18.27], [3.07, 15.1, 18.27], [3.07, 18.24, 18.27], [3.07, 13.21, 18.27], [1.54, 17.61, 19.16], [1.54, 15.72, 19.16], [-0.0, 12.59, 20.05], [-0.0, 10.7, 20.05], [1.54, 10.07, 20.92], [1.54, 15.1, 20.92], [1.54, 18.26, 20.91], [1.54, 13.22, 20.96], [0.0, 17.6, 21.76], [0.0, 15.71, 21.79], [1.53, 12.61, 22.74], [1.53, 10.75, 22.73], [3.07, 10.06, 23.5], [0.0, 15.15, 23.59], [0.0, 18.22, 23.49], [3.07, 13.26, 23.65], [1.54, 17.6, 24.35], [1.54, 15.79, 24.45], [0.04, 16.16, 43.55], [3.07, 12.83, 42.19], [1.62, 16.23, 42.54], [1.56, 14.01, 42.5], [1.58, 11.53, 42.46], [3.05, 16.14, 41.07], [3.07, 12.86, 40.4], [3.05, 16.36, 39.25], [1.53, 13.06, 39.06], [1.52, 10.77, 39.18], [1.54, 14.84, 39.13], [3.07, 12.82, 37.93], [3.07, 16.18, 37.2], [3.07, 12.83, 35.96], [1.53, 16.18, 35.96], [1.53, 14.12, 35.96], [1.53, 11.53, 35.96], [3.07, 16.18, 34.72], [3.07, 12.83, 34.0], [3.07, 16.18, 32.76], [1.53, 12.83, 32.76], [1.53, 10.77, 32.76], [1.53, 14.88, 32.76], [3.07, 12.82, 31.52], [3.07, 16.18, 30.8], [2.96, 12.95, 29.62], [1.52, 16.42, 29.58], [1.5, 14.08, 29.56], [1.55, 11.5, 29.59], [3.05, 16.35, 28.24], [3.05, 12.75, 27.61], [3.03, 15.77, 26.43], [1.51, 12.66, 26.49], [1.53, 10.85, 26.5], [1.5, 14.74, 26.8], [3.06, 12.89, 25.08], [0.04, 9.45, 43.55], [3.07, 6.13, 42.19], [1.62, 9.52, 42.54], [1.56, 7.3, 42.5], [1.58, 4.82, 42.46], [3.05, 9.43, 41.07], [3.07, 6.15, 40.4], [3.05, 9.65, 39.25], [1.53, 6.35, 39.06], [1.52, 4.06, 39.18], [1.54, 8.13, 39.13], [3.07, 6.12, 37.93], [3.07, 9.47, 37.2], [3.07, 6.12, 35.96], [1.53, 9.47, 35.96], [1.53, 7.41, 35.96], [1.53, 4.82, 35.96], [3.07, 9.47, 34.72], [3.07, 6.12, 34.0], [3.07, 9.47, 32.76], [1.53, 6.12, 32.76], [1.53, 4.06, 32.76], [1.53, 8.18, 32.76], [3.07, 6.12, 31.52], [3.07, 9.47, 30.8], [3.04, 6.15, 29.59], [1.53, 9.66, 29.59], [1.53, 7.32, 29.42], [1.54, 4.77, 29.72], [3.07, 9.51, 28.31], [3.07, 5.57, 27.76], [3.07, 9.45, 26.4], [1.53, 6.08, 26.65], [1.54, 4.1, 26.36], [1.53, 8.9, 25.35], [3.07, 7.45, 26.47], [0.04, 2.74, 43.55], [3.07, 19.54, 42.19], [1.62, 2.81, 42.54], [1.56, 0.59, 42.5], [1.58, 18.24, 42.46], [3.05, 2.72, 41.07], [3.07, 19.57, 40.4], [3.05, 2.95, 39.25], [1.53, 19.77, 39.06], [1.52, 17.48, 39.18], [1.54, 1.42, 39.13], [3.07, 19.53, 37.93], [3.07, 2.76, 37.2], [3.07, 19.54, 35.96], [1.53, 2.76, 35.96], [1.53, 0.7, 35.96], [1.53, 18.24, 35.96], [3.07, 2.76, 34.72], [3.07, 19.53, 34.0], [3.07, 2.76, 32.76], [1.53, 19.54, 32.76], [1.53, 17.48, 32.76], [1.53, 1.47, 32.76], [3.07, 19.53, 31.52], [3.07, 2.76, 30.8], [0.08, 19.7, 29.64], [1.53, 2.95, 29.56], [1.55, 0.68, 29.6], [1.5, 18.25, 29.58], [3.07, 2.81, 28.32], [0.0, 19.67, 27.64], [3.06, 2.92, 26.29], [1.54, 19.89, 26.51], [1.55, 17.97, 25.98], [1.54, 1.67, 26.39], [0.01, 20.18, 25.2]], "largest_force_eV_per_A": 0.06}, "notes_on_the_results": {"warnings": ["Alone, the slab of SiC has states deep in its gap, as a face that isn't fully reconstructed does. Its bare levels, the dipole and the work may therefore be far from a real surface's, and so may the line-up where the crystals hardly bond.", "In the slab of TiO₂, the elements' potentials have shifted from the bulk's by amounts that differ by 0.29 eV, and their mean places its edges.", "The joined cell has next to no gap in r²SCAN, so the offsets depend on how the states there are filled.", "The joined cell has rearranged, moving an atom of O in TiO₂ by 1.9 Å, and another search could end elsewhere.", "The crystals have begun to react or mix, and the values include that. These atoms have lost at least half of their shortest bonds to their own crystal, and are bonded to the other: 1 O of TiO₂ (from Ti to Si)."]}, "run_times": ["structure search with the learned potential PET-MAD and D3 (220 atoms): 1,000 s on 16 vCPUs (AMD EPYC).", "r²SCAN+rVV10 potentials and edges of a bulk crystal in our DFT code, 2 runs (6 to 8 atoms): 4 to 9 s each on 16 vCPUs (AMD EPYC).", "HSE06 band edges of a bulk crystal in our DFT code, 2 runs (6 to 8 atoms): 6 s each on 16 vCPUs (AMD EPYC).", "r²SCAN+rVV10 relaxation of a slab in our DFT code, 3 runs (108 to 220 atoms): 136 to 1,801 s each on 16 vCPUs (AMD EPYC, Intel Xeon).", "r²SCAN+rVV10 single point of a slab in our DFT code, 3 runs (108 to 220 atoms): 48 to 496 s each on 16 vCPUs (AMD EPYC)."]}